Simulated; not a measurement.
{"formula": "FrBa2Nb3O10", "space_group": "P4/mmm", "property": "Bader charges", "method": {"name": "r²SCAN, with Bader's analysis of the density", "program": "our DFT code", "known_error": "In our tests on over 100 crystals, our DFT code's and VASP's mean charges of an element differed by 0.01 e in the median, and by about 0.3 e at most, in perchlorates, where our DFT code's match a calculation with all the electrons."}, "notes": ["Sites are numbered by element in the order of the structure's list, and are given only where an element's atoms differ by 0.05 e or more.", "A Bader charge is not an oxidation state: in a salt it's usually smaller, and in an alloy it also counts how the atoms share the space.", "Our own script averages the atoms' charges, and gives any maximum of the density on a bond between two like atoms of a non-metal or metalloid to those atoms.", "The values leave out spin–orbit coupling.", "The remaining notes are on the crystal's structure and ground state.", "Nearly all the compounds of Fr from which the hull is built are copies of like elements' compounds, so a missing competing phase is likelier than usual.", "The gap in r²SCAN is typically 20 to 30% too narrow, by our tests."], "structure": {"cell": {"a": 3.982, "c": 15.875}, "sites": [["Fr", "1a", 0, 0, 0], ["Ba", "2g", 0, 0, 0.3578], ["Nb", "1d", 0.5, 0.5, 0.5], ["Nb", "2h", 0.5, 0.5, 0.2126], ["O", "2e", 0, 0.5, 0.5], ["O", "2h", 0.5, 0.5, 0.1022], ["O", "2h", 0.5, 0.5, 0.3763], ["O", "4i", 0, 0.5, 0.237]], "relaxed_in": "r²SCAN", "starting_structure": "a guess, made by putting other elements into another crystal's structure, with its cell estimated from like compounds, by learned potentials and a fit to DFT's volumes"}, "values": {"mean_charges_e": {"Fr": 0.92, "Ba": 1.59, "Nb": 2.81, "O": -1.25}, "charges_of_unlike_sites_e": {"Nb1": 2.85, "Nb2": 2.79, "O1": -1.3, "O2": -1.08, "O3": -1.32, "O4": -1.28}, "mean_basin_volumes_Å3": {"Fr": 37.6, "Ba": 20.9, "Nb": 9.5, "O": 14.4}}, "ground_state": {"method": "r²SCAN", "program": "our DFT code", "energy_above_hull_meV_per_atom": 0, "magnetic_order": "none"}, "run_times": {"this_property": ["Our DFT code, r²SCAN single point with Bader charges (16 atoms, 196 k-points): 38 s on 4 vCPUs (Intel Xeon)."]}}